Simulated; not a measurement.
{"series": "Single impacts of Ar on bare W(110), after adding 14.2 F per nm², along the normal, aimed at a point 0.1 Å from the middle of the widest gap between the top atoms", "what_changes": "the impact's energy", "about": "These values are gathered from the members' own records, and the series may have further members that aren't given here. A pair of members is compared in the methods that have both. The methods disagree on it if two put it in opposite orders, each by more than any stated margin, and it's otherwise too close to tell if one is within that margin. Signs are counted likewise. A percentage is null where the mean size is within the margin. Agreement between methods doesn't show that they're right.", "quantities": [{"quantity": "the share of its energy that the projectile takes away, in %", "methods_and_checks": ["Each value is from one trajectory of a neutral atom into a slab at rest, by Born–Oppenheimer dynamics in VASP in the functional that is named. It hasn't been checked against measurements. The periodic cells are small, which can change what leaves and the damage. Such cells were tested against much larger ones with Ar, on a learned potential. Where either cell lost an atom off its top, both lost as many in about 70%. The counts of broken bonds differed by 28% of their mean. Bonds are judged by distance."], "members": [{"member": "15 eV", "note": "In r²SCAN: The Ar is reflected, and keeps 5.17 eV (34.4% of its energy). Nothing else leaves within 180 fs. Once relaxed, atoms of the slab that have moved by over 1 Å: 1 F (it began 1.6 Å above the host's top). The furthest move is 1.08 Å. Bonds between its remaining atoms that are broken: 1 W–F. New ones: 1 W–F (2.18 Å).", "r²SCAN": 34.4}, {"member": "25 eV", "note": "In r²SCAN: The Ar is reflected, and keeps 8.98 eV (35.9% of its energy). Nothing else leaves within 162 fs. Once relaxed, atoms of the slab that have moved by over 1 Å: 1 F (it began 1.6 Å above the host's top). The furthest move is 1.13 Å. Bonds between its remaining atoms that are broken: 1 W–F. New ones: 1 W–F (2.16 Å).", "r²SCAN": 35.9}]}, {"quantity": "the projectile's greatest depth beneath the host's highest atom, in Å", "methods_and_checks": ["Each value is from one trajectory of a neutral atom into a slab at rest, by Born–Oppenheimer dynamics in VASP in the functional that is named. It hasn't been checked against measurements."], "members": [{"member": "15 eV", "r²SCAN": -1.4}, {"member": "25 eV", "r²SCAN": -1.17}]}, {"quantity": "the greatest kinetic energy of any of the slab's atoms, in eV", "methods_and_checks": ["Each value is from one trajectory of a neutral atom into a slab at rest, by Born–Oppenheimer dynamics in VASP in the functional that is named. It hasn't been checked against measurements."], "members": [{"member": "15 eV", "r²SCAN": 2.6}, {"member": "25 eV", "r²SCAN": 5.95}]}, {"quantity": "the potential energy at the step with the greatest force on the projectile, in eV", "methods_and_checks": ["Single points in VASP on structures from one r²SCAN trajectory for each member, counted from the slab at rest and the projectile far away. All the methods share those structures, and what an impact leaves is partly chance, so their agreement doesn't make a jump between members a trend. No such energy has been checked against a measurement."], "members": [{"member": "15 eV", "r²SCAN": 10.2, "r²SCAN+rVV10": 9.92, "PBEsol": 9.53, "RPBE": 11.48}, {"member": "25 eV", "r²SCAN": 16.74, "r²SCAN+rVV10": 16.46, "PBEsol": 15.83, "RPBE": 17.98}], "agreement": {"margin": 0.2, "all methods": {"on_each_member's_sign": {"agree": 2, "disagree": 0}, "on_each_pair's_order": {"agree": 1, "disagree": 0}}, "r²SCAN+rVV10 against r²SCAN": {"on_each_member's_sign": {"agree": 2, "disagree": 0}, "on_each_pair's_order": {"agree": 1, "disagree": 0}, "mean_difference": -0.28, "mean_absolute_difference_as_percent_of_the_mean_size": 2.1, "mean_absolute_difference_in_changes_between_members_as_percent_of_their_mean_size": 0.0}, "PBEsol against r²SCAN": {"on_each_member's_sign": {"agree": 2, "disagree": 0}, "on_each_pair's_order": {"agree": 1, "disagree": 0}, "mean_difference": -0.79, "mean_absolute_difference_as_percent_of_the_mean_size": 5.9, "mean_absolute_difference_in_changes_between_members_as_percent_of_their_mean_size": 3.7}, "RPBE against r²SCAN": {"on_each_member's_sign": {"agree": 2, "disagree": 0}, "on_each_pair's_order": {"agree": 1, "disagree": 0}, "mean_difference": 1.26, "mean_absolute_difference_as_percent_of_the_mean_size": 9.4, "mean_absolute_difference_in_changes_between_members_as_percent_of_their_mean_size": 0.6}}}, {"quantity": "the lasting energy of the relaxed slab and of all that left it, in eV", "methods_and_checks": ["Single points in VASP on structures from one r²SCAN trajectory for each member, counted from the slab at rest and the projectile far away. All the methods share those structures, and what an impact leaves is partly chance, so their agreement doesn't make a jump between members a trend. No such energy has been checked against a measurement. The periodic cells are small, which can change what leaves and the damage. Such cells were tested against much larger ones with Ar, on a learned potential. Where either cell lost an atom off its top, both lost as many in about 70%. The counts of broken bonds differed by 28% of their mean. Bonds are judged by distance."], "members": [{"member": "15 eV", "note": "One k-point couples the damage to its periodic images, so each method's value includes -0.07 eV, by which a shifted 2×2 mesh changes r²SCAN's on the same structures.", "r²SCAN": 0.64, "r²SCAN+rVV10": 0.6, "PBEsol": 0.48, "RPBE": 0.48}, {"member": "25 eV", "note": "One k-point couples the damage to its periodic images, so each method's value includes -0.04 eV, by which a shifted 2×2 mesh changes r²SCAN's on the same structures.", "r²SCAN": 0.64, "r²SCAN+rVV10": 0.63, "PBEsol": 0.5, "RPBE": 0.51}], "agreement": {"margin": 0.3, "all methods": {"on_each_member's_sign": {"agree": 2, "disagree": 0}, "on_each_pair's_order": {"agree": 0, "disagree": 0, "too_close_to_tell": 1}}, "r²SCAN+rVV10 against r²SCAN": {"on_each_member's_sign": {"agree": 2, "disagree": 0}, "on_each_pair's_order": {"agree": 0, "disagree": 0, "too_close_to_tell": 1}, "mean_difference": -0.025, "mean_absolute_difference_as_percent_of_the_mean_size": 3.9, "mean_absolute_difference_in_changes_between_members_as_percent_of_their_mean_size": null}, "PBEsol against r²SCAN": {"on_each_member's_sign": {"agree": 2, "disagree": 0}, "on_each_pair's_order": {"agree": 0, "disagree": 0, "too_close_to_tell": 1}, "mean_difference": -0.15, "mean_absolute_difference_as_percent_of_the_mean_size": 23.4, "mean_absolute_difference_in_changes_between_members_as_percent_of_their_mean_size": null}, "RPBE against r²SCAN": {"on_each_member's_sign": {"agree": 2, "disagree": 0}, "on_each_pair's_order": {"agree": 0, "disagree": 0, "too_close_to_tell": 1}, "mean_difference": -0.145, "mean_absolute_difference_as_percent_of_the_mean_size": 22.7, "mean_absolute_difference_in_changes_between_members_as_percent_of_their_mean_size": null}}}]}